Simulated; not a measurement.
{"formula": "Nb10Ge6S", "space_group": "P-31m", "property": "orbital make-up of the electronic states", "method": {"name": "r²SCAN, with Löwdin's projections of the states", "program": "our DFT code", "known_error": "In our tests on 61 crystals, our DFT code and VASP agreed within 0.05 eV on a centre and 1 point on a share nine times in ten, but another choice of orbitals often changes a share by 10 to 60% of itself, and typically moves a centre by 0.1 eV, or by 0.3 for an early metal's d and 0.7 for a metal's p."}, "notes": ["Our DFT code projects the states on free atoms' orbitals, made orthogonal by Löwdin's method, and our own script averages over energy, so counts and shares are approximate.", "A shell's centre is the mean energy of the middle 80% of its filled states, over all its element's atoms, and its marks are the means around their 10% and 90% points. Its count includes its share of the bonds, so a formally empty shell has one too.", "Energies are from the Fermi level, and states are counted down to −17 eV. A shell may have gaps between its marks, so its centre is a mean and needn't be a level. Weight in a distant band can pull a mark far out, and the centre too.", "Densities of states are of both spins, and are converged to about 5%, except beside narrow peaks and in dips. Those at the Fermi level are averaged over about 0.1 eV, so beside a steep edge they take in its tail.", "The rest of the states lies in shells that aren't named, such as most elements' outer s, or in no orbital, as between the atoms. Most metals' empty p shells aren't projected on, so their neighbours' counts and shares take in part of that weight."], "structure": {"cell": {"a": 7.773, "c": 5.344}, "sites": [["Nb", "2c", "1/3", "2/3", 0], ["Nb", "2d", "1/3", "2/3", 0.5], ["Nb", "6k", 0.2553, 0, 0.261], ["Ge", "6k", 0.3956, 0, 0.7483], ["S", "1a", 0, 0, 0]], "relaxed_in": "r²SCAN", "starting_structure": "a guess, made by putting other elements into another crystal's structure, and relaxing or resizing it with learned potentials"}, "values": {"filled_shells": {"Nb 4d": {"electrons_per_atom": 4.3, "centre_eV": -2.79, "lower_mark_eV": -6.8, "upper_mark_eV": -0.6}, "Ge 4s": {"electrons_per_atom": 1.2, "centre_eV": -9.82, "lower_mark_eV": -11.0, "upper_mark_eV": -6.6}, "Ge 4p": {"electrons_per_atom": 2.8, "centre_eV": -3.85, "lower_mark_eV": -6.1, "upper_mark_eV": -2.1}, "S 3p": {"electrons_per_atom": 4.1, "centre_eV": -6.81, "lower_mark_eV": -7.6, "upper_mark_eV": -4.3}}, "states_at_the_fermi_level_per_eV_per_atom": 0.46, "mean_states_per_eV_per_atom_in_ranges_from_the_fermi_level": {"−1.5 to 0 eV": 0.44, "−0.3 to 0 eV": 0.53, "0 to 0.3 eV": 0.45, "0 to 1.5 eV": 0.74}, "shares_at_the_fermi_level_percent": {"Nb 4d": 88, "Ge 4p": 6, "S 3p": 1, "Ge 4s": 1, "the rest": 5}, "states_at_the_fermi_level_per_eV_per_atom_of_its_element": {"Nb 4d": 0.68, "Ge 4s": 0.009, "Ge 4p": 0.076, "S 3p": 0.08}}, "ground_state": {"method": "r²SCAN", "program": "our DFT code", "energy_above_hull_meV_per_atom": 2, "magnetic_order": "none"}, "notes_on_the_results": {"notes": ["Within 1.5 eV of the Fermi level the density of states, per eV and atom and averaged over about 0.1 eV, is highest (0.98) at +0.95 eV. Within 1.5 eV of the Fermi level it is lowest (0.35) at −0.55 eV."]}, "run_times": {"this_property": ["Our DFT code, r²SCAN single point with density of states (17 atoms, 252 k-points, 1,200-point k-mesh for the density of states): 24 s on 16 vCPUs (AMD EPYC)."]}}